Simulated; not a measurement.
{"formula": "Sr5Mg18Si13", "space_group": "P-62m", "property": "plasma frequency and Fermi velocity", "method": {"name": "r²SCAN", "program": "The DFT code and BoltzTraP2 26.3.1", "known_error": "In our tests on 28 metals, its plasma frequencies missed the measured ones by 13% in the median and were mostly too high, most of all in the magnets Fe and FeSn, at 1.7 and 2.6 times the measured."}, "notes": ["BoltzTraP2 interpolated the bands from 88 irreducible k-points. The sums over the Fermi surface are at 300 K, without spin–orbit coupling. The plasma frequency is Drude's, unscreened. All electrons are taken to have one mean free path λ, which isn't calculated. Correlations that make electrons heavier are left out."], "caution": "Some of these results are doubtful; see the notes after them.", "structure": {"cell": {"a": 14.383, "c": 4.381}, "sites": [["Sr", "2c", "1/3", "2/3", 0], ["Sr", "3g", 0.1739, 0, 0.5], ["Mg", "3f", 0.5553, 0, 0], ["Mg", "3g", 0.7198, 0, 0.5], ["Mg", "6j", 0.1765, 0.8034, 0], ["Mg", "6k", 0.1229, 0.4804, 0.5], ["Si", "1a", 0, 0, 0], ["Si", "3f", 0.3646, 0, 0], ["Si", "3f", 0.834, 0, 0], ["Si", "6k", 0.1674, 0.6877, 0.5]], "relaxed_in": "r²SCAN", "starting_structure": "a guess, made by putting other elements into another crystal's structure, and relaxing or resizing it with learned potentials"}, "values": {"plasma_frequency_eV": 1.23, "rms_fermi_velocity_1e5_m_per_s": 4.54, "resistivity_times_mean_free_path_1e-16_ohm_m2": 153, "lowest_plasma_frequency_eV": 0.45, "highest_plasma_frequency_eV": 2.03, "resistivity_times_mean_free_path_along_best_axis_1e-16_ohm_m2": 58.3, "resistivity_times_mean_free_path_along_worst_axis_1e-16_ohm_m2": 827}, "ground_state": {"method": "r²SCAN", "program": "dft", "energy_above_hull_meV_per_atom": 0, "magnetic_order": "none"}, "notes_on_the_results": {"notes": ["The plasma frequency is 0.45 eV in the ab plane and 2.03 along c, with a root mean square of 1.23. On their own k-mesh, these sums have 0.061 states per eV and atom at the Fermi level.", "The resistivity times λ is 827 × 10⁻¹⁶ Ω m² in the ab plane and 58.3 along c, with a harmonic mean of 153.", "Its free electrons move almost only along one direction. Such a metal often opens a gap by a Peierls distortion, which needs a larger cell or less symmetry than the relaxation allows."]}, "run_times": {"this_property": ["r²SCAN single point with band energies, 5 runs (36 atoms, 81 k-points): from 38 s (bands at 24 k-points) to 3.0 min (bands at 320 k-points) on 16 vCPUs, summing to 9.7 min.", "BoltzTraP2, band interpolation and Boltzmann transport, 3 runs (36 atoms, 6 bands): from 2 s (24 irreducible k-points) to 3 s (88 irreducible k-points) on 4 vCPUs (AMD EPYC), summing to 8 s.", "Together these used 2.6 vCPU-hours."]}}